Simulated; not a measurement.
{"formula": "Nb8Pd", "space_group": "I4/mmm", "property": "Bader charges", "method": {"name": "r²SCAN, with Bader's analysis of the density", "program": "our DFT code", "known_error": "In our tests on over 100 crystals, our DFT code's and VASP's mean charges of an element differed by 0.01 e in the median, and by about 0.3 e at most, in perchlorates, where our DFT code's match a calculation with all the electrons."}, "notes": ["Sites are numbered by element in the order of the structure's list, and are given only where an element's atoms differ by 0.05 e or more.", "A Bader charge is not an oxidation state: in a salt it's usually smaller, and in an alloy it also counts how the atoms share the space.", "Our own script averages the atoms' charges, and gives any maximum of the density on a bond between two like atoms of a non-metal or metalloid to those atoms.", "Electrons between the atoms, as in an electride, count as an atom's unless the density has a maximum there."], "values": {"mean_charges_e": {"Nb": 0.16, "Pd": -1.3}, "charges_of_unlike_sites_e": {"Nb1": 0.23, "Nb2": 0.09}, "mean_basin_volumes_Å3": {"Nb": 17.3, "Pd": 20.4}}, "structure": {"cell": {"a": 9.73, "c": 3.358}, "sites": [["Nb", "8h", 0.3331, 0.3331, 0], ["Nb", "8i", 0.3304, 0, 0], ["Pd", "2a", 0, 0, 0]], "relaxed_in": "r²SCAN", "starting_structure": "a guess, made by putting other elements into another crystal's structure, and relaxing or resizing it with learned potentials"}, "ground_state": {"method": "r²SCAN", "program": "our DFT code", "energy_above_hull_meV_per_atom": 7, "magnetic_order": "none"}, "notes_on_the_results": {"notes": ["The remaining notes are on the crystal's structure and ground state.", "An estimate puts this formula's other structure higher. It rests on a stored DFT result in our DFT code's r²SCAN+rVV10, shifted by a fit to the scale of our DFT code's r²SCAN. Only the shift depends on a structure that a learned potential relaxed."]}, "run_times": {"this_property": ["Our DFT code, r²SCAN single point with Bader charges (9 atoms, 648 k-points): 28 s on 4 vCPUs (AMD EPYC)."]}}